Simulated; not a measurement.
{"formula": "LaH(CN2)", "space_group": "P2_1/m", "property": "band gap", "method": {"name": "HSE06, without phonons or spin–orbit coupling, but for the values that name the coupling", "program": "dft", "known_error": "In our tests on crystals other than halides to which it gave 4 to 6 eV, HSE06 missed 14 measured band gaps by 0.4 eV on average, nearly always too narrow, and 28 edges of absorption by as much, either way."}, "notes": ["HSE06's band edges were sought on its k-mesh, at points where the ground state's bands lie at or near their edges, and where its own levels pointed to a narrower gap. So a place that symmetry doesn't fix is usually taken from those bands, and is only rough.", "Coordinates of k are in the reciprocal axes of the conventional cell."], "structure": {"cell": {"a": 5.429, "b": 3.861, "c": 6.459, "beta": 104.34}, "sites": [["La", "2e", 0.1809, 0.25, 0.3007], ["C", "2e", 0.3356, 0.25, 0.8054], ["N", "2e", 0.1614, 0.25, 0.8951], ["N", "2e", 0.5034, 0.25, 0.7077], ["H", "2e", 0.8692, 0.25, 0.4935]], "relaxed_in": "r²SCAN", "starting_structure": "a guess, made by putting other elements into another crystal's structure, and relaxing or resizing it with learned potentials"}, "values": {"band_gap_eV": 4.13, "gap_type": "indirect", "valence_top_at": "near k = (0.32, 0, −0.55)", "conduction_bottom_at": "zone-boundary point k = (0.5, 0, −0.5)", "least_direct_gap_eV": 4.24, "least_direct_gap_at": "near k = (0.44, 0, −0.52)", "band_gap_with_spin_orbit_eV": 4.13}, "ground_state": {"method": "r²SCAN", "program": "dft", "energy_above_hull_meV_per_atom": 0, "band_gap_eV": 3.44, "magnetic_order": "none"}, "notes_on_the_results": {"notes": ["At their nearest, the two edges' k-points lie 0.23 Å⁻¹ apart.", "Spin–orbit coupling doesn't change the gap in r²SCAN on this structure, and so is taken not to change HSE06's."]}, "run_times": {"this_property": ["HSE06 single point with band energies (10 atoms, 50 k-points, bands at 10 k-points): 10 s on 16 vCPUs (AMD EPYC).", "r²SCAN+SOC single point with band energies (10 atoms, 72 k-points, with a search for the band edges over many further k-points): 7 s on 16 vCPUs (AMD EPYC).", "Together these used 4.5 vCPU-minutes.", "Of these, the runs added for a study of the band edges with spin–orbit coupling (methods run: r²SCAN+SOC) used 1.9 vCPU-minutes.", "A calculation may also rest on runs that weren't added for it."]}}